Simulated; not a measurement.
{"material": "amorphous Ta₄₁Si₃₆Y₁₃Ti₁₀ oxynitride with 31% N", "family": "silicate, aluminate and oxynitride glasses", "design": {"Al": 0, "Mg": 0, "Sr": 0, "La": 0, "Y": 13, "Sc": 0, "Ta": 41, "Ti": 10, "nitrogen": 31}, "nominal_atomic_percent": {"Ta": 14.37, "Si": 12.62, "Y": 4.56, "Ti": 3.5, "O": 44.81, "N": 20.13}, "method": "One small cell of this glass, which a learned potential quenched from the melt. r²SCAN in the DFT code relaxed the atoms without spin, in a cell whose volume the potential had set, and HSE06 was run on the result. A gap lies between a cell's highest filled and lowest empty levels at Γ, so tail and defect states count. The formation energy is from the elements' crystals and O₂ and N₂ molecules, with no correction. The quench is many orders of magnitude faster than any real melt's, and the glass has no hydrogen or pores, so a deposited film may be denser or lighter. This composition may crystallise, unmix or lose nitrogen when it is really melted.", "check_against_measurements": "None of these values has been checked against measurements.", "atoms_in_the_cell": {"N": 16, "O": 36, "Si": 10, "Ta": 12, "Ti": 2, "Y": 4}, "shows_crystalline_order": false, "formation_energy_ev_per_atom": -2.41, "r2scan_gap_ev": 2.707, "hse06_gap_ev": 3.672, "relaxation": {"converged": true, "steps": 13, "energy_change_ev": -0.495, "largest_force_left_ev_per_angstrom": 0.048}, "structure_from_the_learned_potential": {"cubic_cell_side_angstrom": 10.344, "positions_angstrom": {"N": [[2.024, 5.746, 6.268], [6.917, 0.444, 1.594], [3.349, 4.561, 1.192], [4.572, 8.15, 4.91], [6.864, 9.44, 5.708], [1.069, 6.748, 1.786], [6.937, 8.713, 0.07], [2.11, 0.416, 2.858], [2.099, 9.233, 0.34], [2.907, 0.377, 5.716], [1.31, 9.563, 7.649], [9.387, 7.214, 9.354], [8.913, 1.468, 6.821], [7.274, 1.594, 4.193], [1.467, 7.444, 8.965], [6.958, 1.227, 8.993]], "O": [[1.211, 1.991, 7.175], [3.072, 0.724, 8.481], [2.022, 1.715, 0.52], [9.542, 1.618, 9.63], [4.853, 9.24, 8.936], [6.178, 5.701, 0.506], [4.876, 5.539, 6.184], [9.627, 8.921, 5.856], [7.75, 4.433, 5.276], [0.219, 5.685, 4.197], [0.412, 4.147, 0.987], [10.103, 1.701, 2.113], [8.057, 3.736, 9.622], [3.862, 3.097, 7.3], [8.897, 9.648, 8.352], [10.19, 3.923, 6.23], [5.509, 2.582, 2.598], [8.531, 7.178, 1.548], [7.026, 6.619, 8.226], [0.157, 1.581, 4.723], [2.0, 8.151, 4.47], [1.519, 4.481, 8.852], [8.95, 9.69, 3.544], [1.591, 3.22, 3.296], [6.306, 3.803, 7.824], [4.257, 0.339, 0.869], [3.541, 7.636, 7.581], [9.812, 9.315, 1.172], [8.207, 3.597, 2.137], [5.903, 4.914, 3.165], [9.859, 6.423, 6.685], [6.76, 8.332, 3.154], [3.065, 5.672, 3.641], [5.421, 3.071, 10.224], [4.159, 5.21, 8.661], [5.129, 10.332, 3.668]], "Si": [[2.607, 0.355, 1.145], [10.292, 2.278, 6.221], [0.971, 1.719, 3.221], [0.462, 5.402, 5.752], [6.689, 2.896, 9.206], [6.165, 1.128, 2.946], [8.594, 0.908, 8.47], [5.933, 8.965, 4.367], [2.121, 0.648, 7.143], [4.797, 4.377, 7.35]], "Ta": [[2.85, 9.068, 8.876], [7.181, 3.592, 3.742], [10.118, 8.318, 7.697], [1.803, 4.94, 2.319], [7.571, 6.934, 10.152], [7.98, 9.143, 1.824], [0.495, 7.869, 0.401], [3.143, 9.688, 4.291], [2.391, 5.937, 8.173], [8.387, 0.142, 5.257], [5.19, 4.349, 1.437], [9.46, 2.898, 0.78]], "Ti": [[3.477, 6.518, 5.148], [5.883, 10.338, 10.249]], "Y": [[5.661, 8.031, 7.229], [8.242, 4.958, 7.363], [2.99, 2.927, 9.398], [0.023, 7.818, 3.693]]}}, "structure_relaxed_by_dft": {"cubic_cell_side_angstrom": 10.344, "positions_angstrom": {"N": [[2.023, 5.808, 6.258], [6.947, 0.403, 1.635], [3.359, 4.616, 1.136], [4.517, 8.169, 4.972], [6.808, 9.475, 5.723], [1.077, 6.686, 1.791], [6.998, 8.736, 0.054], [2.147, 0.461, 2.845], [2.168, 9.256, 0.358], [2.838, 0.409, 5.671], [1.298, 9.531, 7.637], [9.425, 7.362, 9.474], [8.916, 1.525, 6.815], [7.268, 1.625, 4.186], [1.517, 7.428, 8.976], [6.996, 1.244, 9.014]], "O": [[1.218, 1.995, 7.183], [3.084, 0.67, 8.425], [2.114, 1.736, 0.486], [9.608, 1.653, 9.61], [4.867, 9.28, 9.013], [6.127, 5.676, 0.4], [4.855, 5.429, 6.098], [9.579, 8.967, 5.926], [7.714, 4.416, 5.238], [0.161, 5.761, 4.232], [0.413, 4.11, 0.971], [10.126, 1.707, 2.128], [8.042, 3.749, 9.59], [3.873, 3.003, 7.196], [8.897, 9.703, 8.368], [10.204, 3.953, 6.216], [5.515, 2.585, 2.587], [8.292, 7.046, 1.616], [7.104, 6.62, 8.194], [0.201, 1.628, 4.711], [1.94, 8.202, 4.492], [1.492, 4.479, 8.773], [8.822, 9.679, 3.623], [1.615, 3.254, 3.24], [6.294, 3.776, 7.775], [4.326, 0.356, 0.913], [3.643, 7.584, 7.633], [9.863, 9.074, 1.484], [8.201, 3.6, 2.108], [5.884, 4.908, 3.069], [9.835, 6.417, 6.764], [6.661, 8.302, 3.179], [3.046, 5.688, 3.666], [5.398, 3.031, 10.184], [4.139, 5.096, 8.601], [5.108, 0.001, 3.671]], "Si": [[2.675, 0.396, 1.145], [10.313, 2.307, 6.204], [1.017, 1.748, 3.222], [0.442, 5.464, 5.773], [6.678, 2.908, 9.172], [6.155, 1.126, 2.948], [8.631, 0.963, 8.471], [5.857, 8.974, 4.397], [2.085, 0.624, 7.132], [4.767, 4.292, 7.278]], "Ta": [[2.875, 9.025, 8.874], [7.153, 3.601, 3.7], [10.102, 8.333, 7.715], [1.88, 4.949, 2.293], [7.604, 6.957, 10.18], [7.911, 9.042, 1.905], [0.618, 7.879, 0.424], [3.097, 9.686, 4.279], [2.421, 5.926, 8.152], [8.324, 0.152, 5.296], [5.211, 4.357, 1.344], [9.471, 2.871, 0.802]], "Ti": [[3.511, 6.492, 5.167], [5.932, 0.024, 10.291]], "Y": [[5.712, 8.102, 7.341], [8.221, 4.907, 7.345], [2.956, 2.917, 9.271], [0.024, 7.865, 3.639]]}}, "run_times": ["a learned potential's quench at 7 K/ps in LAMMPS, 4 melts to a run, 4 runs (399 to 400 atoms): 3,602 to 4,398 s each on 4 vCPUs (AMD EPYC).", "a learned potential's quench of 6 small cells in LAMMPS (80 atoms): 183 s on 4 vCPUs (AMD EPYC).", "r²SCAN relaxation, 6 runs (77 to 80 atoms): 41 to 115 s each on 16 vCPUs (AMD EPYC, Intel Xeon).", "r²SCAN single point, 6 runs (77 to 80 atoms): 7 to 14 s each on 16 vCPUs (AMD EPYC, Intel Xeon).", "HSE06 single point, 6 runs (77 to 80 atoms): 20 to 33 s each on 16 vCPUs (AMD EPYC, Intel Xeon)."]}